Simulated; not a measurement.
{"property": "local vibrational modes of a defect", "host": "orthorhombic Si₂N₂O", "formula": "Si2N2O", "defect": "F on a site of O paired with P on a site of Si", "symbol": "F_O–P_Si", "charge": "0", "space_group_of_the_host": "Cmc2_1", "series": ["Local modes of F on a site of O paired with another defect, in orthorhombic Si₂N₂O", "Local modes of F_O–P_Si in orthorhombic Si₂N₂O, by charge", "Local modes of F_O–P_Si(0) across hosts"], "method": "Every value is calculated by DFT, and not measured, in the plane-wave PAW program VASP 6.6.1, and is in the meta-GGA r²SCAN unless it's under another method's name. The cell has 80 sites, on the lattice of r²SCAN in our DFT code, with one mean-value k-point, a cutoff of 500 eV and the PAW files F_GW_new, N_GW_new, O_GW_new, P_GW and Si. Each run began with a rough one in PBEsol. The form and spin that it starts from were the lowest at this charge in HSE06, in a search of many sites, shapes and spins in our DFT code, on an earlier build, in which this charge is stable for some Fermi levels. That leaves out states whose carrier spreads into the host's bands. Such a search misses a lower form in about 4% of cases. r²SCAN relaxed that start, and moved the light atom (F#1) by ±0.02 Å along three axes. The other force constants began as the perfect supercell's in r²SCAN, with guessed springs for new bonds. Those that a local mode needs were then calculated, by further moves along it, until at least 95% of it lay along calculated moves. That analysis is by our own code. To compare methods, the screened hybrid HSE06 and the GGAs PBEsol and RPBE were each set to relax the defect in that cell, and to move one light atom there along its stiffest axis. All keep that one lattice. Each method's own would change its values. There is no dispersion term, spin–orbit coupling, temperature or zero-point expansion of the lattice.", "lab_check": "For modes of heavier atoms, r²SCAN passed a check against 45 measured lines in semiconductors, with none in an oxide. It found no mode for one. Its harmonic values of the rest were 2.0% off on average and 9% at worst, and its changes between defects in one host were 8% off, with the right sign in 269 of the 270 that were over 3%. HSE06 was about 2% off, and PBEsol and RPBE 3 to 4% too low. Over both H and heavier atoms, 45 isotope shifts were 4.6% off. Most of the measured lines were read in abstracts, reviews and tables, and no mode in a gap of the host's bands was among them.", "known_error": "In 95 defects in oxides, nitrides and other crystals with wide gaps, a cell of about twice this size changed local modes by 0.5% on average and 2.6% at most, but for one that relaxed otherwise. A 2×2×2 k-mesh changed those of about 120 defects by 0.2% on average and 3% at most. Harder PAW files at 950 eV changed 115 defects' modes by 0.5% on average and 7% at most. Moving every atom changed three defects' by at most 0.2%. A mode near a band's edge can count as local in one cell and not in another, and one can be missed if it's weakly localised, above all in a gap, or if it lies mostly on a displaced neighbour. Under 1,000 cm⁻¹ HSE06's values, which come from its forces, are now and then rough. ", "definitions": "A local mode here lies outside the perfect crystal's phonon bands (over 1% above their top, or in a gap and 2.5% clear of them), and has at least 30% of its kinetic energy on the light atoms and their neighbours. The defect's other atoms may have modes of their own, which are given apart, and only where they were calculated and lie over 2% above the bands. The point group is that of the atoms within about 3 Å of the defect, to 0.05 Å. Modes that it makes degenerate are given as one, at their mean, since the cell's shape and its k-points can split them, and can lower the point group too. Wavenumbers are harmonic unless they're called anharmonic, and are for each element's commonest isotope. Whether a mode shows in infrared absorption or Raman scattering isn't calculated. A light atom's force constants and own wavenumbers are with every other atom held, along its three principal axes, and aren't lines of a spectrum. Its quartiles are those of the wavenumbers among which its kinetic energy along that axis is shared once all atoms move. Inside the host's bands these are rough, since they rest mostly on the perfect crystal's force constants, and are no sharp lines. A small v is a vacancy.", "structure_in_r²SCAN": {"shape": "One F lies on a 2-fold site of O, with 1 Si at 1.58 Å. One P lies between the sites, with 3 N at 1.73 to 1.77 Å. A 4-fold site of Si is empty, 1.65 Å from the F and 1.44 Å from the P. Those two atoms are 3.09 Å apart.", "point_group": "C1", "atoms_Å": {"F#1": "0.000 0.000 0.000", "Si#2": "1.542 -0.285 -0.234", "P#3": "-3.036 -0.463 -0.298"}, "largest_force_left_eV/Å": 0.01}, "electrons_in_r²SCAN": {"net_spin_μB": 0, "least_gap_within_one_spin_at_the_k_point_eV": 4.29, "energies_of_other_net_spins_above_it_unrelaxed_eV": {"2 μB": 3.57}}, "top_of_the_host's_phonon_bands_in_r²SCAN": "1209 cm⁻¹, from the force constants of a perfect cell of 160 sites. Those lack the long-range field of the longest longitudinal optical waves, which may lie higher, or in a gap. Without that field a gap among the optical bands can also close, and a mode in it then isn't listed.", "local_modes": "In r²SCAN none was found about F#1, whose motion is shared among the host's own modes, or only weakly localised.", "light_atoms_in_r²SCAN": [{"atom": "F#1", "neighbours_Å": {"Si#2": 1.585}, "principal_axes": [{"axis": "-0.98 0.16 0.12", "force_constant_eV/Å²": 35.9, "own_wavenumber_cm⁻¹": 716, "quartiles_cm⁻¹": [280, 860, 900]}, {"axis": "0.20 0.88 0.42", "force_constant_eV/Å²": 3.61, "own_wavenumber_cm⁻¹": 227, "quartiles_cm⁻¹": [140, 180, 240]}, {"axis": "0.04 -0.44 0.90", "force_constant_eV/Å²": 2.86, "own_wavenumber_cm⁻¹": 202, "quartiles_cm⁻¹": [130, 160, 180]}]}], "own_wavenumber_of_F#1_along_its_stiffest_axis": {"by_method_cm⁻¹": {"r²SCAN": 716, "HSE06": 722, "PBEsol": 702, "RPBE": 697}, "methods'_range_as_%_of_their_mean": 3.6}, "bonds_by_method_Å": {"F#1–Si#2": {"r²SCAN": 1.585, "HSE06": 1.582, "PBEsol": 1.592, "RPBE": 1.599}}, "host_crystal": {"primitive_cell_Å": ["0.0000 0.0000 4.8559", "4.4423 2.7505 0.0000", "-4.4423 2.7505 0.0000"], "supercell_matrices": {"80 sites": [[0, 2, 0], [1, -1, -2], [-2, 1, 0]]}}, "run_times": ["r²SCAN relaxation, force constants and local modes, in VASP, in the small cell (80 atoms): 754 s on 16 vCPUs (AMD EPYC).", "HSE06 relaxation and displacements, in VASP, in the small cell (80 atoms): 834 s on 32 vCPUs (AMD EPYC).", "PBEsol relaxation and displacements, in VASP, in the small cell (80 atoms): 204 s on 16 vCPUs (AMD EPYC).", "RPBE relaxation and displacements, in VASP, in the small cell (80 atoms): 327 s on 16 vCPUs (AMD EPYC).", "r²SCAN single point at another spin, in VASP, in the small cell (80 atoms): 160 s on 16 vCPUs (AMD EPYC)."]}